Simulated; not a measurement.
{"reaction": "IrF6 + BH3 → IrHF5 + BH2F", "what": "Exchange of ligands in the gas: F on Ir changes places with H on the B of BH3.", "about": "One reaction of two uncharged molecules in the gas. The first is a precursor for atomic layer or chemical vapour deposition, a fragment of one or the product of its earlier exchanges, and the other a co-reactant, etchant, by-product or radical that it may meet. Such reactions run where doses overlap, and are only analogues of those on a surface. The reaction was listed by rule, so the same pair may react faster in another way, and its molecules may never have been made. Each is taken as a monomer, though some, such as BH3 and many of Al's, dimerise. Formulas show which atoms are joined, and no multiple bonds.", "method": {"program": "PySCF 2.15.1, in Gaussian basis sets with density fitting. Elements beyond Kr have scalar-relativistic core potentials, and lighter ones no relativity.", "search": "The learned potential OrbMol-v2 searched each molecule's shapes, conformers and spins. It sought the path from random guesses with the bonds half made, and by drawing the free molecules together, and followed each saddle down on both sides. Isomers of one complex are taken to interconvert freely.", "structures": "The lowest few forms of each molecule and the lowest path's saddles were relaxed in ωB97X-D3(BJ), in def2-TZVP with def2-SVP on C and H. So were that path's intermediates, and the reactants' complex and the deepest one where the potential binds them by over 34 kJ/mol, in one whole spin. That functional also gave the harmonic vibrations (by finite differences), the dipoles, the Mayer bond orders and the Hirshfeld charges, whose free atoms are spherical, spin-restricted Hartree–Fock ones.", "energies": "Single points on those structures in def2-TZVPD, with no counterpoise correction. ωB97M-V is the main method, and each molecule has the spin that is lowest in it. Open shells are unrestricted, and so is a singlet saddle, pair's complex or molecule with a partly filled d shell, where ωB97X-D3(BJ) finds that lower. Those states were tested for stability only in that functional, from which the others start. The d⁰ molecules of Cr, Ru and Os were tested too, unless a doubt says otherwise, but are taken as open shells only where all four functionals prefer that by 8 kJ/mol or more, since exact exchange favours it. Other singlet molecules are restricted and untested. r²SCAN has no exact exchange, and usually puts barriers too low. Spin–orbit coupling is left out, but for the levels of free O, OH and halogen atoms, which are from separate first-order PBE0 runs in our DFT code.", "CCSD(T)": "On restricted Hartree–Fock orbitals with a frozen core, in def2-TZVPP, plus MP2's change on going to def2-QZVPP. It isn't extrapolated to a complete basis. Transition metals' outer s and p shells, and the d shells of Ga to Br and In to I, are correlated in these valence bases with no counterpoise correction, which overbinds their saddles and complexes (by up to 26 kJ/mol, or 39%, in a few tests in MP2).", "thermal_terms": "Ideal gases at 1 bar, of rigid rotors with unscaled harmonic vibrations, each in one conformer. The entropy of modes under about 100 cm⁻¹ is damped by Grimme's formula. All the methods share these terms."}, "known_errors": ["Against measurements on small molecules, ωB97M-V missed three of our five marks. Its reaction enthalpies are off by 7 kJ/mol on average (8%) in 27 cases with no transition metal, which passed, and by 20 (24%) in 14 with one, which missed. Its 16 rates of abstraction are off threefold on average, which passed. Its 12 other rates are off twentyfold, and their changes between like cases by 106%, which missed. The worst are its only two of transition metals: Ti(NMe2)4 with NH3 is ten million times too slow, for no known reason, and Fe(CO)4 with H2, which changes spin, 20,000 times too fast. Its 20 activation energies are off by 7 kJ/mol (42%), which missed. In that order CCSD(T), which lacks that Ti case, is off by 6%, 16%, elevenfold, eightfold and 21%. Four more cases have no calculated rate. Nearly all the rates are of silanes and germanes, and none is of Mo, W, Ru, Rh or Ir, nor of an exchange between centres, a silylation, an addition to an oxo or a transfer of O.", "In 47 random cases with a rate, most of them small, a separate search from other random starts gave one over ten times higher in 1 (2%), by 300,000 times, and over ten times lower in 2.", "DFT refines only the potential's lowest saddle for a stage, unless that fails. "], "molecules": {"IrF6": {"spin": "quartet", "reacting_bonds": ["Ir–F 1.83 Å, order 0.96"], "charges_e": ["Ir +0.87"], "dipole_D": 0.0, "symmetry_number": 24}, "BH3": {"spin": "singlet", "reacting_bonds": ["B–H 1.20 Å, order 0.98"], "charges_e": ["B +0.18"], "dipole_D": 0.0, "symmetry_number": 6}, "IrHF5": {"spin": "quartet", "reacting_bonds": ["Ir–H 1.59 Å, order 0.88"], "charges_e": ["Ir +0.77"], "dipole_D": 2.1, "symmetry_number": 4}, "BH2F": {"spin": "singlet", "reacting_bonds": ["B–F 1.32 Å, order 1.21"], "charges_e": ["B +0.26"], "dipole_D": 0.79, "symmetry_number": 2}}, "reaction_enthalpy_at_298_K_kJ_mol": {"ωB97M-V": -165.7, "PW6B95-D3(BJ)": -164.6, "PBE0-D3(BJ)": -160.8, "r²SCAN-D4": -144.6, "CCSD(T)": -168.3, "range": "23.7 kJ/mol, 15% of their mean size", "signs": "agree"}, "of_which_zero_point_kJ_mol": 2.9, "reaction_entropy_at_298_K_J_mol_K": 46.6, "ωB97M-V_reaction_free_energy_at_1_bar_kJ_mol": {"100 °C": -182.8, "200 °C": -186.8, "300 °C": -190.6, "400 °C": -194.3}, "paths": [{"whole_spin": "quartet", "tries": 216, "path": "The lowest found, which DFT didn't confirm whole, so it has no rate. A lower one may exist.", "another_search": "Those tries were in two searches, of which the other found no path.", "stages": [{"no_saddle_in_DFT": "The potential has one between the reactants' complex and an intermediate that of the reacting bonds has only the old Ir–F and the new B–F. DFT converged one from it, but its descents didn't reach those minima.", "electronic_energy_of_the_potentials_saddle_over_the_free_reactants_kJ_mol": {"ωB97M-V": -35.1, "PW6B95-D3(BJ)": -22.2, "PBE0-D3(BJ)": -10.3, "r²SCAN-D4": 28.9, "range": "64.0 kJ/mol, 265% of their mean size", "signs": "differ"}}, {"saddle_between": "an intermediate that of the reacting bonds has only the old Ir–F and the new B–F and the products' complex, by descents in DFT", "imaginary_mode_cm-1": "710i", "enthalpy_over_the_free_reactants_at_298_K_kJ_mol": {"ωB97M-V": -48.1, "PW6B95-D3(BJ)": -44.2, "PBE0-D3(BJ)": -30.7, "r²SCAN-D4": -3.0, "CCSD(T)": -35.4, "range": "45.1 kJ/mol, 140% of their mean size", "signs": "agree"}, "of_which_zero_point_kJ_mol": -2.9, "entropy_at_298_K_J_mol_K": -115.9, "parting": ["Ir–F 2.25 Å, order 0.25", "B–H 3.52 Å, order 0.00"], "forming": ["Ir–H 2.24 Å, order 0.26", "B–F 1.48 Å, order 0.71"], "other_bonds_between_the_two": ["F–B 1.60 Å, order 0.57"], "charge_on_the_first_reactants_atoms_e": -0.05, "spin_on_them": 2.28, "structure_Å": "Ir 0.00 0.00 0.00; F -0.33 -1.62 0.78; F 0.56 1.58 -0.73; F -1.51 -0.07 -1.05; F 2.15 -0.34 0.57; F 1.11 -0.95 -1.35; F -1.10 0.88 1.22; B 2.55 -1.05 -0.67; H 0.91 0.66 1.93; H 3.29 -0.37 -1.33; H 2.75 -2.21 -0.46"}], "lowest_complexes_found": [{"what": "the reactants' complex", "enthalpy_over_the_free_reactants_at_298_K_kJ_mol": {"ωB97M-V": -99.9, "PW6B95-D3(BJ)": -87.2, "PBE0-D3(BJ)": -81.8, "r²SCAN-D4": -44.4, "range": "55.5 kJ/mol, 71% of their mean size", "signs": "agree"}, "entropy_at_298_K_J_mol_K": -97.0, "parting": ["Ir–F 2.12 Å, order 0.27", "B–H 1.28 Å, order 0.68"], "forming": ["Ir–H 3.20 Å, order 0.00", "B–F 1.41 Å, order 0.80"], "charge_on_the_first_reactants_atoms_e": -0.27, "spin_on_them": 2.08}, {"what": "an intermediate that of the reacting bonds has only the old Ir–F and the new B–F", "enthalpy_over_the_free_reactants_at_298_K_kJ_mol": {"ωB97M-V": -91.5, "PW6B95-D3(BJ)": -78.0, "PBE0-D3(BJ)": -62.8, "r²SCAN-D4": -17.7, "range": "73.8 kJ/mol, 118% of their mean size", "signs": "agree"}, "entropy_at_298_K_J_mol_K": -75.2, "parting": ["Ir–F 2.02 Å, order 0.44", "B–H 5.44 Å, order 0.00"], "forming": ["Ir–H 4.34 Å, order 0.00", "B–F 1.56 Å, order 0.63"], "other_bonds_between_the_two": ["F–B 1.56 Å, order 0.63"], "charge_on_the_first_reactants_atoms_e": -0.01, "spin_on_them": 2.01}]}], "doubts": ["An open 5d shell has strong spin–orbit coupling, which is left out, and can move these energies by tens of kJ/mol."], "run_times": ["search over shapes, conformers and spins, with the learned potential OrbMol-v2, 4 runs (4 to 7 atoms): 12 to 36 s each on 4 vCPUs (AMD EPYC, Intel Xeon).", "ωB97X-D3(BJ) relaxations and vibrations, and single points in four functionals, in PySCF, 2 runs (7 atoms): 3,245 to 5,098 s each on 16 vCPUs (AMD EPYC).", "ωB97X-D3(BJ) relaxations and vibrations, and single points in four functionals, in PySCF, 2 runs (4 atoms): 14 to 30 s each on 4 vCPUs (AMD EPYC).", "search for a reaction's path, with the learned potential OrbMol-v2, 2 runs (11 atoms): 195 to 430 s each on 16 vCPUs (AMD EPYC, Intel Xeon).", "ωB97X-D3(BJ) relaxation of a complex, its vibrations, and single points in four functionals, in PySCF, 3 runs (11 atoms): 1,451 to 2,467 s each on 8 vCPUs (AMD EPYC).", "ωB97X-D3(BJ) saddle search and vibrations, and single points in four functionals, in PySCF, 2 runs (11 atoms): 3,940 to 4,921 s each on 8 vCPUs (AMD EPYC, Intel Xeon).", "CCSD(T) in a triple-zeta basis, and MP2 in that and a quadruple-zeta one, in PySCF (11 atoms): 10,823 s on 32 vCPUs (AMD EPYC).", "CCSD(T) in a triple-zeta basis, and MP2 in that and a quadruple-zeta one, in PySCF, 2 runs (7 atoms): 3,029 to 3,116 s each on 16 vCPUs (AMD EPYC).", "CCSD(T) in a triple-zeta basis, and MP2 in that and a quadruple-zeta one, in PySCF, 2 runs (4 atoms): 5 to 11 s each on 4 vCPUs (AMD EPYC)."]}